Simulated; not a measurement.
{"material": "Pmmn Ag₃Sn(100) on I4₁/amd YVO₄(110)", "family": "metals on semiconductors and insulators", "design": {"substrate": "YVO4", "film": "Ag3Sn", "fit": 1}, "method": "One abrupt interface between two stoichiometric slabs in vacuum, at 0 K, with the film strained to the substrate. Indices are on the axes of each space group's standard setting. Each crystal was relaxed beforehand in r²SCAN+rVV10 in VASP. The learned potential PET-MAD ranked its faces and endings, and with D3 chose the arrangement, and but for magnetic metals and some other magnets set the film's thinning and inner displacements and each slab's far face, which DFT holds as they are. r²SCAN+rVV10 in our DFT code (PAW, 480 eV, dipole correction) relaxed up to 6 Å on each side of the interface, and the same atoms of each slab alone, for up to three pairs of endings. The values are those of the pair with the highest work of separation less the cost of its two cuts, which is the potential's less what the bare slabs gain in DFT. Band edges are those of the unstrained bulk crystals in HSE06, plus any spin–orbit shift from r²SCAN in VASP, lined up by the atoms' potentials in each slab's middle, and followed to the interface along any field there.", "check_against_measurements": {"summary": "The barriers were compared with published measurements on 249 pairs, whatever face was measured and with a pair's two barriers related by its measured gap, and were 0.45 eV off for electrons and 0.53 for holes (root mean square), with the largest misses on wide gaps. Their differences between two substrates under one metal beat predicting none, though for electrons only narrowly without the gaps of over 5 eV, but those between two metals on one substrate didn't: they were 0.44 eV off against 0.38, though 70% of those measured at 0.2 eV or more had the right sign. The works were compared with those of 62 pairs, mostly from liquid drops on ceramics or glass and then raised by 28% (the median by which the solid metals' calculated surface energies exceed their liquids' measured surface tensions), and were 0.76 J/m² too high on average, most of all on nitrides, SiC and diamond, and their differences were worse than predicting none (1.04 against 0.54 J/m²). The dipole is unchecked. Where two metals' barriers were calculated to differ by 0.65 eV or more, the measured difference was typically a third of that, so a ranking of metals is the calculation's, and may not hold in real contacts. The 25 electron barriers that were calculated at 0.6 eV or less, with 1.5 eV or more for holes, were 0.5 eV too low on average. About a fifth of the library was added after this comparison: most of its magnets, ordered alloys and semimetals, every crystal of over 24 atoms, and those with Pr, Nd or a noble gas. Eleven electron barriers with those metals, seven of them Cr's, were then 0.77 eV off, or 0.43 without Cr on BN, which was 2.2 eV too low. Three more were stopped unfinished.", "properties": {"electron barrier": {"bar": "missed, with an error in a change of substrate of 0.63 eV, against a bar of 0.40 and 1.31 for predicting no change", "least_change_taken_as_resolved": "0.65 eV"}, "hole barrier": {"bar": "missed, with an error in a change of substrate of 0.80 eV, against a bar of 0.40 and 1.71 for predicting no change", "least_change_taken_as_resolved": "0.8 eV"}}, "failed": {"a barrier's change between two metals on one substrate": "an error of 0.44 eV, against a bar of 0.40 and 0.38 for predicting no change", "work of separation": "an error in a change of 1.04 J/m², against a bar of 0.45 and 0.54 for predicting no change"}}, "warnings": ["Nothing tests how far the two crystals would react in time, or whether this interface could be grown. Other faces, endings or oxygen contents can give very different values."], "caution": "Some of these results are doubtful; see the notes after them.", "substrate": {"formula": "YVO4", "space_group": "I4_1/amd", "lattice_lengths_A": [7.104, 7.104, 6.284], "face": "(110)", "cells_in_the_ending": 1, "outer_planes_before_relaxing": "O₂, YV at 0.9 Å, O₂ at 1.9 Å, O₂ at 2.5 Å", "on_the_relaxed_bare_face": "each element's outermost atom lies at a depth of 0.0 Å for O, 0.9 Å for V and 1.1 Å for Y", "hse06_gap_eV": 4.45, "r2scan_rvv10_gap_without_spin_orbit_coupling_eV": 3.3, "spin_orbit_coupling_included": true, "bare_ionisation_energy_eV": 8.81, "bare_electron_affinity_eV": 4.35}, "film": {"formula": "Ag3Sn", "space_group": "Pmmn", "lattice_lengths_A": [4.764, 6.022, 5.165], "face": "(100)", "cells_in_the_ending": 1, "outer_planes_before_relaxing": "Ag₃Sn, Ag₃Sn at 2.4 Å", "on_the_relaxed_bare_face": "each element's outermost atom lies at a depth of 0.0 Å for Sn and 0.1 Å for Ag", "note": "The lattice lengths are the unstrained crystal's, and the bare levels the strained film's.", "bare_work_function_eV": 4.51}, "fit": "2 cells of Ag₃Sn(100) on 2 of YVO₄(110), with [010] along [001], in 63.1 Å² and 136 atoms; the film is strained by +4.3% and −2.8% in the plane and −0.6% along its normal", "values": {"electron_barrier_eV": 0.38, "hole_barrier_eV": 4.08, "work_of_separation_J_per_m2": 0.5, "shortest_distance_across_A": 2.31, "interface_dipole_eV": -0.22}, "standard_errors": {"electron_barrier_eV": 0.2, "hole_barrier_eV": 0.2, "interface_dipole_eV": 0.2}, "definitions": {"electron_barrier_eV": "The substrate's conduction edge less the Fermi level.", "hole_barrier_eV": "The Fermi level less the substrate's valence edge.", "work_of_separation_J_per_m2": "The energy to part the interface into two relaxed slabs, with the film still strained.", "shortest_distance_across_A": "The shortest distance between an atom of the substrate and one of the film.", "interface_dipole_eV": "How far joining raises the film's levels against the substrate's, from where a common vacuum level puts them.", "standard_errors": "Rough allowances for tied endings, a field in a slab, charge in r²SCAN's bands or a semimetal's gap on the k-mesh. They aren't statistical, and leave out the method's own error."}, "search": ["the learned potential PET-MAD, with D3's dispersion, relaxed 32 placings, and has a work of separation of 0.65 J/m² for this one", "YVO₄ ends, before relaxing and in one cell of its face, in O₂, YV at 0.9 Å, O₂ at 1.9 Å, O₂ at 2.5 Å", "Ag₃Sn ends, before relaxing and in one cell of its face, in Ag₃Sn, Ag₃Sn at 2.4 Å"], "other_endings": [], "bonding": "shortest distance across 2.31 Å (Sn–O, the film's atom first); contacts within 1.17 times their covalent radii and 0.7 Å of both atoms' shortest: Sn–O 1.6 per nm² at 2.31 Å, Ag–O 4.8 per nm² at 2.43–2.44 Å, Ag–Y 4.8 per nm² at 3.62–3.74 Å, Sn–Y 1.6 per nm² at 3.63 Å", "structure": {"cell_A": [[3.332, 5.327, 0.0], [-8.518, 5.327, 0.0], [0.0, 0.0, 44.8]], "symbols": "O O Y V O O O O Y V O O O O Y V O O O O Y V O O O O Y V O O O O Y V O O O O Y V O O O O Y V O O O O Y V O O O O Y V O O O O Y V O O O O Y V O O O O Y V O O O O Y V O O O O Y V O O O O Y V O O Ag Ag Ag Sn Ag Ag Ag Sn Ag Ag Ag Sn Ag Ag Ag Sn Ag Ag Ag Sn Ag Ag Ag Sn Ag Ag Ag Sn Ag Ag Ag Sn Ag Ag Ag Sn Ag Ag Ag Sn", "substrate_atoms": 96, "positions_from_the_learned_potential_A": [[-3.9, 6.54, 6.64], [-1.27, 4.11, 6.63], [-5.56, 5.33, 7.73], [-1.3, 2.66, 7.5], [-5.32, 7.62, 8.45], [0.13, 3.03, 8.46], [-7.14, 5.75, 9.22], [1.95, 4.91, 9.23], [1.67, 2.66, 10.09], [-0.0, 0.0, 10.14], [-0.2, 1.41, 11.06], [-4.98, 9.24, 11.05], [0.57, 3.91, 11.71], [-5.75, 6.74, 11.71], [-1.3, 2.66, 12.64], [-5.56, 5.33, 12.64], [-1.0, 4.89, 13.57], [-4.19, 5.76, 13.57], [-5.48, 8.43, 14.22], [0.3, 2.23, 14.22], [-0.0, 0.0, 15.15], [1.67, 2.66, 15.15], [1.46, 4.08, 16.08], [-6.64, 6.57, 16.08], [-3.68, 6.57, 16.73], [-1.5, 4.08, 16.73], [-5.56, 5.33, 17.66], [-1.3, 2.66, 17.66], [-5.26, 7.56, 18.59], [0.07, 3.1, 18.59], [-7.15, 5.76, 19.24], [1.96, 4.89, 19.24], [1.67, 2.66, 20.17], [0.0, 0.0, 20.17], [-0.19, 1.42, 21.13], [-4.99, 9.24, 21.12], [0.59, 3.92, 21.81], [-5.78, 6.75, 21.81], [-1.28, 2.66, 22.67], [-5.57, 5.33, 22.71], [-1.0, 4.88, 23.65], [-4.19, 5.76, 23.64], [-5.42, 8.43, 24.35], [0.27, 2.26, 24.36], [0.01, 0.03, 25.12], [-6.83, 8.01, 25.27], [1.59, 4.12, 26.19], [-6.69, 6.56, 26.15], [-1.31, 1.21, 6.64], [-3.87, 9.44, 6.63], [0.37, 5.33, 7.73], [-3.89, 7.99, 7.5], [-2.73, 2.3, 8.45], [-2.46, 8.36, 8.46], [-1.21, 5.75, 9.22], [-3.98, 4.91, 9.23], [-4.26, 2.66, 10.09], [-2.59, 5.33, 10.14], [-2.79, 6.74, 11.06], [-2.39, 3.91, 11.05], [-5.36, 3.91, 11.71], [0.17, 6.74, 11.71], [-3.89, 7.99, 12.64], [0.37, 5.33, 12.64], [-6.92, 4.89, 13.57], [1.74, 5.76, 13.57], [-2.89, 3.1, 14.22], [-2.29, 7.56, 14.22], [-2.59, 5.33, 15.15], [-4.26, 2.66, 15.15], [-4.47, 4.08, 16.08], [-0.72, 6.57, 16.08], [-1.09, 1.24, 16.73], [-4.1, 9.41, 16.73], [0.37, 5.33, 17.66], [-3.89, 7.99, 17.66], [-2.66, 2.23, 18.59], [-2.52, 8.43, 18.59], [-1.23, 5.76, 19.24], [-3.96, 4.89, 19.24], [-4.26, 2.66, 20.17], [-2.59, 5.33, 20.17], [-2.79, 6.74, 21.12], [-2.4, 3.91, 21.13], [-5.36, 3.92, 21.79], [0.16, 6.74, 21.82], [-3.91, 7.99, 22.66], [0.38, 5.33, 22.72], [-6.93, 4.88, 23.65], [1.75, 5.77, 23.65], [-2.83, 3.06, 24.37], [-2.3, 7.51, 24.26], [-2.61, 5.3, 25.08], [-0.94, 7.95, 25.21], [-4.47, 4.1, 26.07], [-0.87, 6.55, 26.17], [-3.32, 6.77, 37.88], [-4.57, 9.46, 37.9], [-6.28, 6.72, 37.9], [-4.98, 4.12, 38.17], [-7.74, 5.84, 35.56], [-3.05, 8.54, 35.58], [-4.79, 5.76, 35.58], [-6.01, 8.46, 35.57], [-3.28, 6.76, 33.2], [-4.57, 9.41, 33.2], [-6.23, 6.75, 33.2], [-4.97, 4.11, 33.2], [-7.71, 5.84, 30.83], [-3.06, 8.5, 30.89], [-4.77, 5.8, 30.86], [-5.99, 8.47, 30.78], [-3.29, 6.78, 28.53], [-4.47, 9.43, 28.5], [-6.2, 6.73, 28.49], [-4.92, 4.16, 28.27], [0.94, 4.11, 37.88], [-0.31, 6.8, 37.9], [-2.02, 4.06, 37.9], [-0.72, 1.45, 38.17], [-3.48, 3.18, 35.56], [1.21, 5.88, 35.58], [-0.53, 3.1, 35.58], [-1.75, 5.8, 35.57], [0.98, 4.09, 33.2], [-0.31, 6.74, 33.2], [-1.97, 4.08, 33.2], [-0.71, 1.45, 33.2], [-3.46, 3.14, 30.85], [1.2, 5.85, 30.8], [-0.49, 3.13, 30.82], [-1.75, 5.79, 30.84], [0.96, 4.09, 28.5], [-0.34, 6.73, 28.51], [-1.99, 4.05, 28.51], [-0.73, 1.45, 28.37]], "relaxed_positions_A": [[-3.9, 6.54, 6.64], [-1.27, 4.11, 6.63], [-5.56, 5.33, 7.73], [-1.3, 2.66, 7.5], [-5.32, 7.62, 8.45], [0.13, 3.03, 8.46], [-7.14, 5.75, 9.22], [1.95, 4.91, 9.23], [1.67, 2.66, 10.09], [-0.0, 0.0, 10.14], [-0.2, 1.41, 11.06], [-4.98, 9.24, 11.05], [0.57, 3.91, 11.71], [-5.75, 6.74, 11.71], [-1.3, 2.66, 12.64], [-5.56, 5.33, 12.64], [-1.0, 4.89, 13.57], [-4.19, 5.76, 13.57], [-5.48, 8.43, 14.22], [0.3, 2.23, 14.22], [0.0, 0.0, 15.15], [1.67, 2.66, 15.15], [1.46, 4.08, 16.08], [-6.64, 6.57, 16.08], [-3.68, 6.57, 16.73], [-1.5, 4.08, 16.73], [-5.56, 5.33, 17.66], [-1.3, 2.66, 17.66], [-5.26, 7.56, 18.59], [0.07, 3.1, 18.59], [-7.15, 5.76, 19.24], [1.96, 4.89, 19.24], [1.67, 2.66, 20.17], [0.0, 0.0, 20.17], [-0.2, 1.42, 21.11], [-4.98, 9.24, 21.1], [0.59, 3.92, 21.77], [-5.77, 6.74, 21.77], [-1.27, 2.66, 22.7], [-5.56, 5.33, 22.69], [-0.99, 4.9, 23.63], [-4.19, 5.75, 23.62], [-5.42, 8.44, 24.3], [0.26, 2.25, 24.33], [0.01, 0.02, 25.15], [-6.83, 8.01, 25.22], [1.61, 4.09, 26.17], [-6.69, 6.57, 26.1], [-1.31, 1.21, 6.64], [-3.87, 9.44, 6.63], [0.37, 5.33, 7.73], [-3.89, 7.99, 7.5], [-2.73, 2.3, 8.45], [-2.46, 8.36, 8.46], [-1.21, 5.75, 9.22], [-3.98, 4.91, 9.23], [-4.26, 2.66, 10.09], [-2.59, 5.33, 10.14], [-2.79, 6.74, 11.06], [-2.39, 3.91, 11.05], [-5.36, 3.91, 11.71], [0.17, 6.74, 11.71], [-3.89, 7.99, 12.64], [0.37, 5.33, 12.64], [-6.92, 4.89, 13.57], [1.74, 5.76, 13.57], [-2.89, 3.1, 14.22], [-2.29, 7.56, 14.22], [-2.59, 5.33, 15.15], [-4.26, 2.66, 15.15], [-4.47, 4.08, 16.08], [-0.72, 6.57, 16.08], [-1.09, 1.24, 16.73], [-4.1, 9.41, 16.73], [0.37, 5.33, 17.66], [-3.89, 7.99, 17.66], [-2.66, 2.23, 18.59], [-2.52, 8.43, 18.59], [-1.23, 5.76, 19.24], [-3.96, 4.89, 19.24], [-4.26, 2.66, 20.17], [-2.59, 5.33, 20.17], [-2.8, 6.74, 21.1], [-2.39, 3.92, 21.11], [-5.36, 3.92, 21.76], [0.17, 6.74, 21.78], [-3.9, 7.99, 22.68], [0.38, 5.33, 22.7], [-6.93, 4.9, 23.62], [1.76, 5.76, 23.63], [-2.82, 3.09, 24.3], [-2.33, 7.51, 24.23], [-2.6, 5.31, 25.12], [-0.93, 7.96, 25.14], [-4.45, 4.07, 26.05], [-0.86, 6.57, 26.11], [-3.31, 6.77, 37.9], [-4.56, 9.45, 37.92], [-6.27, 6.72, 37.92], [-4.98, 4.11, 38.19], [-7.73, 5.83, 35.59], [-3.04, 8.54, 35.6], [-4.78, 5.76, 35.6], [-6.0, 8.45, 35.6], [-3.27, 6.75, 33.22], [-4.56, 9.4, 33.22], [-6.22, 6.74, 33.22], [-4.97, 4.1, 33.22], [-7.72, 5.83, 30.84], [-3.08, 8.48, 30.9], [-4.78, 5.8, 30.87], [-6.0, 8.47, 30.76], [-3.31, 6.77, 28.49], [-4.48, 9.44, 28.49], [-6.22, 6.71, 28.49], [-4.93, 4.14, 28.31], [0.95, 4.1, 37.9], [-0.3, 6.79, 37.92], [-2.01, 4.05, 37.92], [-0.72, 1.45, 38.19], [-3.47, 3.17, 35.59], [1.21, 5.87, 35.6], [-0.52, 3.09, 35.6], [-1.74, 5.79, 35.6], [0.99, 4.09, 33.22], [-0.3, 6.74, 33.22], [-1.96, 4.08, 33.22], [-0.71, 1.44, 33.22], [-3.47, 3.15, 30.85], [1.19, 5.84, 30.8], [-0.51, 3.13, 30.84], [-1.75, 5.8, 30.83], [0.9, 4.08, 28.49], [-0.34, 6.76, 28.49], [-2.02, 4.07, 28.49], [-0.76, 1.46, 28.4]], "largest_force_eV_per_A": 0.02}, "notes_on_the_results": {"known_limit": "Against measurements of liquid metals on crystals with a gap, this method's works of separation did worse than predicting no change. They are those of ideal, clean faces, and can be many times the measured ones, above all on diamond, SiC and nitrides. Our DFT code often warns that a k-mesh, which is shifted off Γ, lacks the crystal's symmetry. For 107 bulk crystals with that warning, the HSE06 gaps were within 0.1 eV of VASP's. Its effect on the slabs is untested. ", "warnings": ["The Fermi level has reached r²SCAN's own conduction band, whose carriers hold it back, so the barriers are less sure. The edges are read just behind the relaxed atoms."]}, "run_times": ["structure search with the learned potential PET-MAD and D3 (136 atoms): 268 s on 16 vCPUs (AMD EPYC).", "r²SCAN+rVV10 potentials and edges of a bulk crystal in our DFT code (12 atoms): 9 s on 16 vCPUs (AMD EPYC).", "HSE06 band edges of a bulk crystal in our DFT code (12 atoms): 21 s on 16 vCPUs (Intel Xeon).", "r²SCAN+rVV10 relaxation of a slab in our DFT code, 3 runs (40 to 136 atoms): 80 to 725 s each on 16 vCPUs (Intel Xeon).", "r²SCAN+rVV10 single point of a slab in our DFT code, 3 runs (40 to 136 atoms): 80 to 486 s each on 16 vCPUs (AMD EPYC, Intel Xeon)."]}